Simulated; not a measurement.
{"material": "amorphous Si₇₂La₂₈ oxynitride with 22% N", "family": "silicate, aluminate and oxynitride glasses", "design": {"Al": 0, "Mg": 0, "Sr": 0, "La": 28, "Y": 0, "Sc": 0, "Ta": 0, "Ti": 0, "nitrogen": 22}, "nominal_atomic_percent": {"Si": 26.91, "La": 10.46, "O": 48.85, "N": 13.78}, "method": "One small cell of this glass, which a learned potential quenched from the melt. r²SCAN in the DFT code relaxed the atoms without spin, in a cell whose volume the potential had set, and HSE06 was run on the result. A gap lies between a cell's highest filled and lowest empty levels at Γ, so tail and defect states count. The formation energy is from the elements' crystals and O₂ and N₂ molecules, with no correction. The quench is many orders of magnitude faster than any real melt's, and the glass has no hydrogen or pores, so a deposited film may be denser or lighter. This composition may crystallise, unmix or lose nitrogen when it is really melted.", "check_against_measurements": "None of these values has been checked against measurements.", "atoms_in_the_cell": {"La": 7, "N": 11, "O": 38, "Si": 22}, "shows_crystalline_order": false, "formation_energy_ev_per_atom": -2.653, "r2scan_gap_ev": 3.436, "hse06_gap_ev": 4.358, "relaxation": {"converged": true, "steps": 6, "energy_change_ev": -0.089, "largest_force_left_ev_per_angstrom": 0.052}, "structure_from_the_learned_potential": {"cubic_cell_side_angstrom": 10.3, "positions_angstrom": {"La": [[3.425, 2.788, 3.235], [8.988, 2.368, 7.695], [7.518, 2.013, 1.235], [4.997, 3.513, 8.719], [8.73, 9.967, 4.607], [3.12, 9.987, 0.776], [4.04, 6.487, 2.248]], "N": [[2.48, 1.686, 5.156], [2.998, 2.677, 7.719], [2.699, 4.445, 5.566], [1.346, 1.938, 1.857], [0.442, 8.374, 7.981], [1.956, 8.948, 5.606], [0.327, 0.587, 6.634], [0.935, 9.477, 1.628], [3.991, 9.017, 3.547], [4.217, 7.674, 10.099], [6.446, 6.638, 2.456]], "O": [[7.908, 1.773, 5.562], [0.977, 6.36, 6.301], [9.2, 0.368, 8.749], [0.302, 4.968, 4.109], [6.013, 1.967, 7.291], [7.436, 3.932, 2.258], [7.244, 5.194, 4.586], [7.485, 3.893, 9.272], [9.092, 0.831, 2.43], [9.382, 2.431, 0.169], [3.863, 5.069, 10.104], [5.059, 4.539, 3.144], [6.72, 6.402, 9.334], [2.421, 4.863, 2.594], [0.143, 4.407, 1.444], [6.687, 8.585, 0.645], [9.8, 7.748, 0.151], [3.525, 6.205, 7.707], [6.848, 9.903, 6.269], [9.43, 5.903, 8.822], [6.081, 8.709, 8.415], [0.598, 3.58, 6.403], [5.252, 4.999, 6.332], [1.356, 3.098, 9.694], [1.684, 6.558, 9.554], [4.492, 8.905, 6.319], [3.672, 6.815, 5.046], [6.572, 7.294, 6.151], [0.63, 0.329, 3.989], [5.496, 0.995, 4.627], [1.637, 0.456, 9.027], [4.882, 0.879, 2.146], [8.782, 8.251, 2.426], [6.662, 9.394, 3.127], [7.736, 5.154, 7.134], [3.688, 1.718, 10.028], [9.612, 8.162, 5.463], [0.77, 6.863, 2.308]], "Si": [[1.026, 4.95, 5.55], [3.302, 6.393, 9.347], [0.202, 7.124, 9.146], [5.204, 10.179, 3.402], [2.231, 2.896, 6.287], [0.856, 5.262, 2.593], [0.484, 2.941, 0.776], [5.897, 7.789, 9.742], [0.658, 7.982, 6.297], [0.422, 0.617, 2.371], [7.159, 8.093, 2.147], [2.374, 1.977, 9.078], [6.726, 5.683, 6.003], [3.736, 5.638, 6.189], [6.449, 1.207, 5.967], [0.286, 10.11, 8.149], [3.504, 8.485, 5.085], [5.983, 8.648, 6.826], [10.251, 8.126, 1.644], [1.47, 0.351, 5.415], [6.63, 5.056, 3.062], [7.881, 5.391, 8.772]]}}, "structure_relaxed_by_dft": {"cubic_cell_side_angstrom": 10.3, "positions_angstrom": {"La": [[3.415, 2.784, 3.207], [9.004, 2.364, 7.677], [7.551, 2.021, 1.266], [4.991, 3.506, 8.705], [8.711, 9.922, 4.601], [3.089, 9.973, 0.759], [4.023, 6.515, 2.275]], "N": [[2.485, 1.673, 5.14], [2.992, 2.664, 7.717], [2.717, 4.437, 5.544], [1.365, 1.917, 1.855], [0.409, 8.362, 7.977], [1.94, 8.944, 5.6], [0.31, 0.573, 6.636], [0.919, 9.473, 1.646], [3.992, 9.032, 3.568], [4.217, 7.662, 10.104], [6.439, 6.646, 2.432]], "O": [[7.935, 1.76, 5.551], [1.0, 6.342, 6.323], [9.211, 0.388, 8.774], [0.309, 4.968, 4.106], [6.023, 1.978, 7.272], [7.446, 3.953, 2.276], [7.247, 5.231, 4.587], [7.47, 3.9, 9.269], [9.087, 0.828, 2.437], [9.388, 2.43, 0.198], [3.861, 5.058, 10.108], [5.061, 4.565, 3.145], [6.727, 6.412, 9.337], [2.429, 4.862, 2.598], [0.156, 4.404, 1.443], [6.687, 8.599, 0.628], [9.805, 7.737, 0.153], [3.537, 6.173, 7.712], [6.87, 9.915, 6.297], [9.436, 5.878, 8.838], [6.071, 8.729, 8.424], [0.611, 3.566, 6.385], [5.26, 5.019, 6.31], [1.348, 3.078, 9.686], [1.692, 6.561, 9.556], [4.481, 8.955, 6.33], [3.659, 6.838, 5.065], [6.55, 7.326, 6.158], [0.604, 0.307, 4.003], [5.523, 0.994, 4.615], [1.631, 0.443, 9.036], [4.839, 0.874, 2.147], [8.775, 8.239, 2.419], [6.658, 9.41, 3.093], [7.727, 5.187, 7.138], [3.675, 1.72, 10.034], [9.625, 8.108, 5.434], [0.779, 6.858, 2.314]], "Si": [[1.039, 4.935, 5.545], [3.31, 6.374, 9.352], [0.201, 7.111, 9.147], [5.202, 10.185, 3.396], [2.257, 2.889, 6.273], [0.868, 5.259, 2.595], [0.499, 2.937, 0.775], [5.893, 7.79, 9.736], [0.655, 7.965, 6.29], [0.419, 0.616, 2.386], [7.157, 8.104, 2.128], [2.367, 1.963, 9.074], [6.725, 5.721, 6.001], [3.74, 5.639, 6.179], [6.476, 1.212, 5.96], [0.273, 10.105, 8.152], [3.496, 8.505, 5.101], [5.974, 8.679, 6.834], [10.247, 8.116, 1.654], [1.456, 0.346, 5.414], [6.63, 5.08, 3.065], [7.877, 5.39, 8.777]]}}, "run_times": ["a learned potential's quench at 7 K/ps in LAMMPS, 4 melts to a run, 4 runs (399 to 401 atoms): 3,791 to 4,549 s each on 4 vCPUs (AMD EPYC).", "a learned potential's quench of 6 small cells in LAMMPS (80 atoms): 230 s on 4 vCPUs (AMD EPYC).", "r²SCAN relaxation, 6 runs (78 to 83 atoms): 27 to 73 s each on 16 vCPUs (AMD EPYC, Intel Xeon).", "r²SCAN single point, 6 runs (78 to 83 atoms): 6 to 16 s each on 16 vCPUs (AMD EPYC, Intel Xeon).", "HSE06 single point, 6 runs (78 to 83 atoms): 15 to 44 s each on 16 vCPUs (AMD EPYC, Intel Xeon)."]}